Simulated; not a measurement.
{"formula": "VW2Mo2", "space_group": "R-3m", "property": "Bader charges", "method": {"name": "r²SCAN, with Bader's analysis of the density", "program": "our DFT code", "known_error": "In our tests on over 100 crystals, our DFT code's and VASP's mean charges of an element differed by 0.01 e in the median, and by about 0.3 e at most, in perchlorates, where our DFT code's match a calculation with all the electrons."}, "notes": ["A Bader charge is not an oxidation state: in a salt it's usually smaller, and in an alloy it also counts how the atoms share the space.", "Our own script averages the atoms' charges, and gives any maximum of the density on a bond between two like atoms of a non-metal or metalloid to those atoms.", "Electrons between the atoms, as in an electride, count as an atom's unless the density has a maximum there.", "The values leave out spin–orbit coupling."], "caution": "The crystal's structure or ground state is in some doubt; see the notes after the results.", "values": {"mean_charges_e": {"V": 0.85, "W": -0.32, "Mo": -0.11}, "mean_basin_volumes_Å3": {"V": 10.4, "W": 17.2, "Mo": 15.8}}, "structure": {"cell": {"a": 4.418, "c": 13.554}, "sites": [["V", "3a", 0, 0, 0], ["W", "6c", 0, 0, 0.2013], ["Mo", "6c", 0, 0, 0.3998]], "relaxed_in": "r²SCAN", "starting_structure": "a guess, made by putting other elements into another crystal's structure, and relaxing or resizing it with learned potentials"}, "ground_state": {"method": "r²SCAN", "program": "our DFT code", "energy_above_hull_meV_per_atom": 0, "magnetic_order": "none"}, "notes_on_the_results": {"notes": ["The remaining notes are on the crystal's structure and ground state.", "Learned potentials relaxed some other structures of this formula and put them higher, and DFT didn't calculate them, so one may still be lower."]}, "run_times": {"this_property": ["Our DFT code, r²SCAN single point with Bader charges (5 atoms, 11×11×11 k-mesh): 28 s on 4 vCPUs (AMD EPYC)."]}}